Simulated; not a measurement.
{"formula": "FrGdCdSe3", "space_group": "Cmcm", "property": "Bader charges", "method": {"name": "r²SCAN+rVV10, with Bader's analysis of the density", "program": "our DFT code", "known_error": "In our tests on over 100 crystals, our DFT code's and VASP's mean charges of an element differed by 0.01 e in the median, and by about 0.3 e at most, in perchlorates, where our DFT code's match a calculation with all the electrons."}, "notes": ["Sites are numbered by element in the order of the structure's list, and are given only where an element's atoms differ by 0.05 e or more.", "A Bader charge is not an oxidation state: in a salt it's usually smaller, and in an alloy it also counts how the atoms share the space.", "Our own script averages the atoms' charges, and gives any maximum of the density on a bond between two like atoms of a non-metal or metalloid to those atoms.", "The values leave out spin–orbit coupling.", "The remaining notes are on the crystal's structure and ground state.", "Nearly all the compounds of Fr from which the hull is built are copies of like elements' compounds, so a missing competing phase is likelier than usual.", "The gap in r²SCAN+rVV10 is typically 20 to 30% too narrow, by our tests.", "With spin–orbit coupling a gap in r²SCAN+rVV10 is usually too narrow, so it needn't be nearer the real one than the gap without.", "r²SCAN+rVV10 can choose the wrong magnetic order, or give one to a crystal that really has none."], "caution": "The crystal's structure or ground state is in some doubt; see the notes after the results.", "structure": {"cell": {"a": 4.287, "b": 16.117, "c": 11.174}, "sites": [["Fr", "4c", 0, 0.2577, 0.25], ["Gd", "4a", 0, 0, 0], ["Cd", "4c", 0, 0.5425, 0.25], ["Se", "4c", 0, 0.9426, 0.25], ["Se", "8f", 0, 0.3807, 0.5456]], "relaxed_in": "r²SCAN+rVV10", "starting_structure": "a guess, made by putting other elements into another crystal's structure, with its cell estimated from like compounds, by learned potentials and a fit to DFT's volumes"}, "values": {"mean_charges_e": {"Fr": 0.82, "Gd": 1.87, "Cd": 0.66, "Se": -1.11}, "charges_of_unlike_sites_e": {"Se1": -1.08, "Se2": -1.13}, "mean_basin_volumes_Å3": {"Fr": 42.4, "Gd": 17.6, "Cd": 20.1, "Se": 37.6}}, "ground_state": {"method": "r²SCAN+rVV10", "program": "our DFT code", "energy_above_hull_meV_per_atom": 0, "magnetic_order": "antiferromagnetic"}, "notes_on_the_results": {"notes": ["The remaining notes are on the crystal's structure and ground state.", "The ground state's band edges weren't searched for again with spin–orbit coupling, so its gap with that may be too wide."]}, "run_times": {"this_property": ["Our DFT code, r²SCAN+rVV10 single point with Bader charges (24 atoms, 72 k-points, spin-polarised): 5.9 min on 16 vCPUs (Intel Xeon)."]}}